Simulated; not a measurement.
{"what": "One Ar atom of 50 eV hits β-Si₃N₄(0001) with 6.0 NH₂ and 6.0 NH per nm², after 4.0 exchanges per nm² of NH₂ for F, along the normal, as an ion from a plasma would", "aimed_at": "a point 0.1 Å from the highest Si atom", "series": "Other records change one of the energy, the projectile, the angle, the aim and the surface.", "method": "Born–Oppenheimer dynamics on r²SCAN forces from plane-wave PAW DFT in VASP, at a cutoff of 400 eV, with the PAW files Si_GW, N_GW_new, H_GW, F_GW_new and Ar_GW, the Γ point, Gaussian smearing of 0.08 eV and no dipole correction. Our script moved the atoms by velocity Verlet, with a varying time step. The slab was relaxed in r²SCAN, to forces of 0.03 eV/Å, and starts at rest, with no thermal or zero-point motion. The Ar arrives as a neutral atom with 50 eV far from the surface, and stands for an ion that has been neutralised on its way in. The atoms at the slab's back are on weak springs, with friction and a mass of at least 16 daltons, so that they take up the shock as a deep solid would. Atoms over 4.9 Å to the side of the first contact have a weaker friction, which takes up what would have spread sideways, unless the projectile has touched them or they're off their sites. Spin-polarised states are tried as atoms come loose. They're also tried every 70 steps while a bond is broken. From 151 fs on, up to 32 more trials come every four steps while a recoil of B, C, N, O, S, Se, Mo or W that has been torn from its bonds has no moment, or has come back with a high spin (when a lower one is tried), and up to 20 of them every ten steps while a bond is broken and there's no spin. A torn recoil counts as loose. If a trial's state is lower, and the atom or group that gains the moment is loose, that gets the difference back as motion, having been pulled back by too high a state. Otherwise the difference is lost. Whatever comes clear of the slab is taken out of the cell, and its energy is corrected for the rest of its way by calculating it and the slab apart. The run ends 60 fs after the last atom had 1 eV or was on its way out, or at a limit of time or steps. It goes on for up to 510 fs after the hardest collision while a halogen, or a projectile heavier than He, is driven in and most of the energy is potential, since it may then rebound. This one first stopped at 265 fs, and was continued in case a displaced atom had been slow only at its turning point. If a bond has changed, an atom other than H is over 2 Å from its place, or the slab has gained or lost an atom, it's then relaxed with its back held, which is a sudden quench.", "surface": "The slab was cut from the bulk crystal, with five atomic planes. Its lowest layers are held at the bulk's places, and their cut bonds are capped with H. Its top was annealed with the learned potential PET-MAD-S 1.6, and r²SCAN+rVV10 then chose among several forms. The crystal's own narrow channels run straight through the slab, to its held back. The modified layer is the lowest of 7,207 structures that a search on learned potentials tried, of which r²SCAN+rVV10 in our DFT code relaxed and ranked the best. It needn't be the form that a plasma leaves. The cell is Si₄₅N₆₃F₆H₃₃, over 150 Å², and 9.3 Å thick. Here only 60 atoms count as its back, and the rest are free. Before the impact, as judged by distance, 6 of the cell's 6 F atoms are already bonded to the host (as 6 SiF).", "known_errors": "This is one trajectory, and no yield or mean. The first collision changes smoothly with the aim and the energy, but what leaves and what damage stays can change wholly with a shift of a few tenths of an Å, as a real surface's vibrations would bring. The surface is undamaged, where one under a plasma is soon disordered. The electrons stay in their ground state, so an ion's neutralisation energy and any heating of the electrons are left out. Along the part of its path that lies no more than 1 Å outside the slab, Lindhard and Scharff's formula puts the projectile's loss to them at 1.7 eV (3% of its energy), which is only a rough guide for so slow an atom, and ignores the slab's gap, which should lessen it. The usual cells' sizes and frictions were tested with the learned potential NEP89 and a ZBL repulsion, on 780 impacts of Ar at 25 to 75 eV on 13 surfaces, against cells of about 800 to 1,500 atoms, which for the amorphous ones were wider but no deeper. The projectile's fate was the same in 97%, and the energy that it kept differed by a mean 0.4% of the impact's. Where either cell lost an atom off its top, both lost as many in about 70%. The counts of broken bonds differed by 28% of their mean. This sort of impact hasn't been checked against measurements.", "doubts": ["Some of these results are doubtful; see the notes after them."], "depths": "Depths count down from the host's top, which is the highest atom of its own elements in the slab at rest, outside any loose molecule, and are negative above that. Bonds are judged by distance.", "first_atoms_near_the_line_of_flight_in_r²SCAN": [{"atom": "H", "depth_Å": -0.83, "off_the_line_by_Å": 0.54, "bonded_to": "1 N", "its_shortest_bond_Å": 1.02, "Bader_charge_e": 0.47}, {"atom": "N", "depth_Å": 0.0, "off_the_line_by_Å": 0.95, "bonded_to": "1 Si and 2 H", "its_shortest_bond_Å": 1.01, "Bader_charge_e": -1.74}, {"atom": "H", "depth_Å": -0.21, "off_the_line_by_Å": 1.74, "bonded_to": "1 N", "its_shortest_bond_Å": 1.01, "Bader_charge_e": 0.52}, {"atom": "Si", "depth_Å": 1.42, "off_the_line_by_Å": 0.1, "bonded_to": "4 N", "its_shortest_bond_Å": 1.7, "Bader_charge_e": 3.09}], "outcome_in_r²SCAN": "The Ar is reflected, and keeps 3.03 eV (6.1% of its energy). Knocked off the top: H₂. Once relaxed, atoms of the slab that have moved by over 1 Å: 1 N and 1 H (the deepest began 0.8 Å beneath the host's top). The furthest move is 2.09 Å. Bonds between its remaining atoms that are broken: 1 Si–N. New ones: 1 Si–N and 1 N–N (1.40 to 1.71 Å).", "the_trajectory_in_r²SCAN": {"fs": 364, "steps": 400, "the_projectile's_greatest_depth_Å": 0.43, "its_closest_approaches_Å": {"F": 2.03, "H": 1.33, "N": 1.74, "Si": 1.59}, "falls_to_a_lower_electronic_state": ["0.08 eV at 46 fs", "0.08 eV at 65 fs"], "what_came_clear": [{"what": "H₂", "through": "the top", "clear_after_fs": 79, "from_depths_Å": [-0.8, -0.2], "kinetic_energy_far_away_eV": 1.33, "degrees_from_the_normal": 36, "cost_of_the_rest_of_its_way_when_taken_out_eV": 0.01, "kinetic_energy_of_spinning_and_vibrating_then_eV": 0.82}, {"what": "Ar", "through": "the top", "clear_after_fs": 127, "kinetic_energy_far_away_eV": 3.03, "degrees_from_the_normal": 31, "turned_by_degrees": 149, "cost_of_the_rest_of_its_way_when_taken_out_eV": 0.03}], "greatest_kinetic_energy_of_one_of_the_slab's_atoms_eV": {"Si": {"in_the_trajectory": 5.93, "from_a_head-on_collision_of_two_free_atoms": 48.48}, "N": {"in_the_trajectory": 11.25, "from_a_head-on_collision_of_two_free_atoms": 38.44}, "H": {"in_the_trajectory": 5.88, "from_a_head-on_collision_of_two_free_atoms": 4.8}, "F": {"in_the_trajectory": 1.96, "from_a_head-on_collision_of_two_free_atoms": 43.68}}, "where_the_energy_is_at_the_end_eV": {"the_motion_of_all_that_left": 5.18, "the_motion_of_all_that_stayed": 6.95, "potential_energy": 11.88, "taken_up_by_friction": 26.18, "lost_in_changes_of_electronic_state": 0.17, "lost_by_the_total's_error": -0.36}, "some_steps": {"columns": ["fs", "the projectile's depth, Å", "its kinetic energy, eV", "its nearest atom, Å", "the slab's kinetic energy, eV", "the potential energy, eV"], "rows": [[0.8, -3.75, 50.01, "H 2.97", 0.0, -0.01], [5.0, -3.1, 49.95, "H 2.34", 0.0, 0.05], [9.2, -2.45, 49.19, "H 1.74", 0.02, 0.77], [13.4, -1.81, 44.57, "H 1.35", 0.85, 4.56], [18.0, -1.18, 34.33, "H 1.74", 6.4, 9.24], [23.3, -0.57, 25.65, "N 1.88", 13.91, 10.38], [29.5, 0.02, 15.6, "Si 1.62", 16.43, 17.91], [31.7, 0.17, 10.72, "Si 1.59", 16.42, 22.8], [57.2, 0.21, 2.53, "F 2.04", 15.02, 31.69], [74.9, -0.29, 2.66, "F 2.63", 15.46, 29.1], [92.5, -0.85, 2.95, "N 3.07", 14.74, 25.37], [126.0, -1.96, 3.06, "F 3.62", 12.76, 24.08], [166.9, null, null, null, 12.6, 20.09], [328.8, null, null, null, 6.63, 13.62]]}}, "the_hardest_collision": {"about": "The step with the greatest force on the projectile, before anything had left. Its potential energy counts from the slab at rest and the projectile far away, and is a single point in each method on r²SCAN's structures.", "fs": 31.7, "depth_Å": 0.17, "nearest_atom": "Si", "distance_Å": 1.59, "r²SCAN_force_eV_per_Å": 35.6, "the_projectile's_kinetic_energy_eV": 10.72, "potential_energy_eV": {"r²SCAN": 22.8, "r²SCAN+rVV10": 22.58, "PBEsol": 21.54, "RPBE": 23.49}, "the_methods'_spread": "1.95 eV, which is 4% of the impact's energy"}, "afterwards": {"about": "The slab was relaxed in r²SCAN to forces of 0.05 eV/Å, which can leave a few tenths of an eV of strain. The lasting energy is that of this slab, and of each atom or group that was taken out, relaxed and at rest, over the untouched slab's and the free projectile's. The other methods' are single points on r²SCAN's structures.", "lasting_energy_eV (negative is downhill)": {"r²SCAN": 6.24, "r²SCAN+rVV10": 6.27, "PBEsol": 5.88, "RPBE": 5.78}, "methods_on_its_sign": "they agree", "starting_places_with_no_like_atom_within_1_Å": "1 N and 3 H", "the_furthest_moves_of_over_1_Å": ["N from 0.48 -0.82 0.00 to 1.89 0.39 -0.96", "H from 2.56 -0.38 -0.80 to 3.50 -0.78 -0.62"]}, "starting_structure": {"about": "36 atoms at and beneath the first contact, relaxed in r²SCAN. All places are in Cartesian Å, with x and y from the aim, and z from the host's top. The line of flight crosses x = y = 0 at z = -1.42.", "cell": [[-6.579, 11.395, 0.0], [-6.579, -11.395, 0.0], [0.0, 0.0, 23.3]], "r²SCAN_gap_on_these_k-points_eV": 4.67, "atoms": ["H 0.49 -0.23 0.83", "H 0.11 -1.74 0.21", "H 4.51 -0.18 0.22", "N 0.48 -0.82 0.00", "N 5.13 -0.95 0.00", "F -1.42 2.92 -0.18", "F -3.85 -1.19 -0.17", "F 2.73 2.62 -0.18", "F -1.41 -4.70 -0.18", "H 0.95 4.58 -0.64", "H -2.27 0.33 -0.65", "H -3.51 3.53 -0.65", "H 2.56 -0.38 -0.80", "H 1.27 -3.33 -0.80", "N 0.57 1.57 -1.30", "Si -0.09 -0.03 -1.42", "Si 2.26 1.79 -1.48", "Si -0.47 2.92 -1.47", "Si -0.46 -4.68 -1.48", "Si -4.32 -1.99 -1.47", "N 2.97 0.25 -1.50", "N 0.52 -3.29 -1.49", "N 0.49 4.31 -1.51", "N -1.78 0.13 -1.52", "N 2.76 -2.22 -2.77", "N -3.81 1.57 -2.81", "Si 1.04 -2.42 -2.88", "Si 3.46 -0.64 -2.88", "N 0.35 -0.84 -2.89", "Si -2.79 0.18 -2.89", "N -1.40 2.94 -2.92", "N 2.76 2.59 -2.91", "N -3.84 -1.20 -2.92", "N 0.58 1.57 -4.34", "Si -0.11 -0.02 -4.35", "N -1.84 0.16 -4.35"]}, "notes_on_the_results": {"doubts": ["The run reached its limit of steps at 364 fs, so more might yet have happened."]}, "run_times": ["r²SCAN relaxation in VASP (147 atoms): 675 s on 32 vCPUs (AMD EPYC).", "single points of a free atom or molecule in VASP, in several spin states (r²SCAN), 2 runs (1 to 2 atoms): 32 to 57 s each on 16 vCPUs (AMD EPYC, Intel Xeon).", "a leg of a r²SCAN trajectory in VASP, 6 runs (148 atoms): 4,215 to 7,525 s each on 32 vCPUs (AMD EPYC, Intel Xeon).", "r²SCAN relaxation in VASP, after an impact, 2 runs (145 atoms): 2,177 to 2,661 s each on 32 vCPUs (AMD EPYC).", "single points in VASP (r²SCAN, r²SCAN+rVV10, PBEsol, RPBE), 3 runs (145 to 148 atoms): 163 to 290 s each on 32 vCPUs (AMD EPYC).", "single points of a free atom or molecule in VASP, in several spin states (r²SCAN, r²SCAN+rVV10, PBEsol, RPBE), 2 runs (1 to 2 atoms): 54 to 61 s each on 16 vCPUs (AMD EPYC).", "r²SCAN relaxation in VASP, after an impact (2 atoms): 105 s on 4 vCPUs (AMD EPYC).", "r²SCAN single point in VASP, with Bader's charges by critic2 (147 atoms): 361 s on 32 vCPUs (AMD EPYC)."]}